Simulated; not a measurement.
{"formula": "Fr2HCl", "space_group": "R-3m", "property": "relaxed structure and formation energy", "method": {"name": "r²SCAN+rVV10", "program": "dft", "known_error": "On compounds with a large volume per atom in our tests, it missed measured formation enthalpies by 0.06 eV per atom and volumes by 1.7% on average."}, "notes": ["A learned potential took the relaxation's first steps, and DFT finished it. No distortion of lower symmetry was looked for, except any that an order of spins or orbitals brings, so the crystal may be unstable against one.", "The values with spin–orbit coupling rest on a further run, with no atom moved. All the others leave it out.", "The hull is built from a list of measured and predicted phases of these elements, in the same method. Most of those were relaxed by a learned potential and then loosely by DFT, which in a few left the potential's cell as it was.", "The formation energy leaves out zero-point energy, which matters with so much hydrogen.", "The formation energy is relative to bcc Fr (a calculated form, as the solid has never been made), H₂ molecules and Cl₂ molecules.", "Our list of phases has no other structure of this formula, so none was compared.", "Nearly all the compounds of Fr from which the hull is built are copies of like elements' compounds, so a missing competing phase is likelier than usual.", "Francium has no stable isotope, so this crystal is radioactive.", "The gap in r²SCAN+rVV10 is typically 20 to 30% too narrow, by our tests."], "structure": {"cell": {"a": 4.742, "c": 23.7}, "sites": [["Fr", "6c", 0, 0, 0.2589], ["H", "3a", 0, 0, 0], ["Cl", "3b", 0, 0, 0.5]], "relaxed_in": "r²SCAN+rVV10", "before_relaxation": {"source": "a guess, made by putting other elements into another crystal's structure, with its cell estimated from like compounds, by learned potentials and a fit to DFT's volumes", "space_group": "R-3m", "cell": {"a": 4.859, "c": 23.748}, "sites": [["Fr", "6c", 0, 0, 0.2574], ["H", "3a", 0, 0, 0], ["Cl", "3b", 0, 0, 0.5]]}}, "values": {"formation_energy_eV_per_atom": -1.216, "energy_above_hull_meV_per_atom": 30, "band_gap_eV": 3.04, "gap_is_direct": false, "least_direct_gap_eV": 3.29, "density_g_per_cm3": 5.21, "volume_Å3_per_atom": 38.46, "magnetic_order": "none", "formation_energy_with_spin_orbit_eV_per_atom": -1.219, "band_gap_with_spin_orbit_eV": 3.03, "least_direct_gap_with_spin_orbit_eV": 3.27, "dimensions_of_bonding": 3, "is_polar": false, "nearest_neighbours_Å": {"Fr–H": 3.26, "Fr–Cl": 3.5}, "neighbours": {"Fr": "3 H at 3.26 Å and 3 Cl at 3.50 Å [FrH₃Cl₃ octahedron, angles 85 to 93°]", "H": "6 Fr at 3.26 Å", "Cl": "6 Fr at 3.50 Å"}, "lowest_mixture_of_other_formulas": [{"formula": "FrCl", "space_group": "Pm-3m", "share_of_atoms": 0.5, "formation_energy_eV_per_atom": -2.266, "structure_is_by_analogy": true}, {"formula": "FrH", "space_group": "Fm-3m", "share_of_atoms": 0.5, "formation_energy_eV_per_atom": -0.226, "structure_is_by_analogy": true}], "energy_above_that_mixture_meV_per_atom": 30}, "notes_on_the_results": {"notes": ["The relaxed crystal is itself among the listed phases, one built by analogy with a form of Cs₂HCl.", "No moments survive from a start with parallel spins.", "The band gap is indirect, from a point near k = (0.29, 0.29, 1.5) to the zone-boundary point k = (0, 0, 1.5). The least direct gap lies at the zone-boundary point k = (0, 0, 1.5). Here k is in the reciprocal axes of the conventional cell."]}, "run_times": {"relaxation_and_ground_state": ["The learned potential PET-MAD, first guess at the structure, which DFT may not use (4 atoms): 12 s on 4 vCPUs (Intel Xeon).", "r²SCAN+rVV10 single point, 2 runs (4 atoms): 11 s (49 k-points) and 18 s (64 k-points, spin-polarised) on 4 vCPUs (Intel Xeon).", "r²SCAN+rVV10 relaxation, 2 runs (4 atoms): 17 s (256 k-points, 2 steps) and 65 s (64 k-points, 8 steps) on 4 vCPUs (Intel Xeon).", "r²SCAN+rVV10 single point with band energies, 2 runs (4 atoms, 64 k-points): 12 s (bands at 20 k-points) and 14 s (bands at 48 k-points) on 4 vCPUs (Intel Xeon).", "r²SCAN+rVV10+SOC single point with band energies (4 atoms, 49 k-points, bands at 9 k-points): 33 s on 4 vCPUs (Intel Xeon).", "Together these used 12 vCPU-minutes."]}}